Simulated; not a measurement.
{"title": "Ordered monolayers of R–C≡CH (R = dodecyl) on bare Ag(111)", "method": "Plane-wave PAW DFT in VASP 6.6.1, at 0 K with no vibrations. rev-vdW-DF2 relaxed the structures, and r²SCAN+rVV10, optB88-vdW and BEEF-vdW are single points on those. The three vdW-DFs use VASP's recommended PAW datasets at 500 eV, and r²SCAN+rVV10 harder ones at 600 eV. The single points have real-space projectors, a dipole correction and on a metal a finer mesh of k-points than the relaxations. Smearing is Gaussian, of 0.15 eV on a metal and otherwise 0.03, and energies are extrapolated to none. At each density, rigid molecules with extended chains were packed from random starts, the learned potential PET-MAD-S with D3 relaxed and varied the best of those, and DFT relaxed the lowest few. The free molecule is the lowest of up to four conformers, with its chain extended.", "known_errors": "This kind of calculation missed our marks against measured monolayers, each of which was compared at its measured density, or else at the one with the lowest energy per molecule. For 33 layers the change of work function was off by 0.5 to 0.6 eV (69 to 87%, by the functional), mostly too negative, which is about as poor as guessing one value. Only 8 of those were measured from a clean face, and there rev-vdW-DF2 was off by 0.4 eV (56%). The tilts of 22 were off by 23° (109%), mostly too large. The thicknesses of 13 were off by 18%, and the densities of 18 by 19%, both mostly too small. The energies are unchecked. A second, harder search of 55 random layers found a packing over 0.1 eV lower for 3 of them, by up to 0.3 eV (16%). It moved their changes of work function, which depend strongly on the packing, by about 0.14 eV (12%) on average, and by up to 1.6 eV. Finer k-points moved 16 layers' energies by at most 0.02 eV (0.3% on average). The layer is a perfect crystal with at most three molecules in its cell, on a flat face. So small a cell can space the heads unevenly, which overstates a layer's crowding. A real layer has disordered chains, domains and pinholes, and may rebuild the face, as thiolates do on Cu, Ag and Au by binding adatoms. The search started from the stated form of the head, with acidic protons free to move, so another form may be lower. No barrier to forming the layer, or to its falling apart, was calculated. The energies leave out the entropy that a gas loses on binding, and any solvent, so they don't by themselves say which density forms. ", "face": {"name": "bare Ag(111)", "made": "The slab was cut from the bulk crystal, with 4 atomic layers. The lowest 2 are held at the bulk's places. It keeps the lattice constants of r²SCAN+rVV10, and was relaxed again in each layer's own cell."}, "molecule": {"formula": "C₁₄H₂₆", "smiles": "C#CCCCCCCCCCCCC", "R": "dodecyl"}, "equation": "R–C≡CH → RCC* + ½ H₂", "notation": "* marks what is on the face, and a negative energy is downhill from the clean face and the gas. A tilt is from the face's normal, and the thickness runs from the clean face's highest atom to each molecule's highest, both other than H, and is averaged over the cell's molecules. The change of work function is that of the vacuum level over the face, against that under the slab.", "layers": [{"molecules_per_nm²": 5.56, "area_per_molecule_Å²": 18.0, "molecules_in_the_cell": 2, "k_points": "6×9", "energy_of_the_equation_per_molecule_eV": {"rev-vdW-DF2": -1.0, "r²SCAN+rVV10": -1.17, "optB88-vdW": -1.41, "BEEF-vdW": -0.42}, "energy_per_area_in_rev-vdW-DF2_eV_per_nm²": -5.6, "change_of_work_function_eV": {"rev-vdW-DF2": -1.68, "r²SCAN+rVV10": -1.67, "optB88-vdW": -1.64, "BEEF-vdW": -1.47}, "work_function_of_the_clean_slab_eV": {"rev-vdW-DF2": 4.77, "r²SCAN+rVV10": 4.53, "optB88-vdW": 4.79, "BEEF-vdW": 4.65}, "tilt_of_each_tail_degrees": [16, 18], "thickness_Å": 17.2, "gauche_bonds_within_the_cell's_tails": 0, "each_molecule's_bonds_to_the_face_Å": ["C–Ag 2.15, C–Ag 2.39, C–Ag 2.64, C–Ag 2.68", "C–Ag 2.20, C–Ag 2.23, C–Ag 2.34"], "packings_relaxed_with_the_potential": 80, "DFT's_other_packings_above_it_eV_per_molecule": [0.0, 0.04]}, {"molecules_per_nm²": 4.63, "area_per_molecule_Å²": 21.6, "molecules_in_the_cell": 1, "k_points": "10×10", "energy_of_the_equation_per_molecule_eV": {"rev-vdW-DF2": -1.02, "r²SCAN+rVV10": -1.2, "optB88-vdW": -1.43, "BEEF-vdW": -0.41}, "energy_per_area_in_rev-vdW-DF2_eV_per_nm²": -4.7, "change_of_work_function_eV": {"rev-vdW-DF2": -1.59, "r²SCAN+rVV10": -1.59, "optB88-vdW": -1.59, "BEEF-vdW": -1.41}, "work_function_of_the_clean_slab_eV": {"rev-vdW-DF2": 4.77, "r²SCAN+rVV10": 4.53, "optB88-vdW": 4.8, "BEEF-vdW": 4.65}, "tilt_of_each_tail_degrees": [39], "thickness_Å": 14.4, "gauche_bonds_within_the_cell's_tails": 0, "each_molecule's_bonds_to_the_face_Å": ["C–Ag 2.19, C–Ag 2.34, C–Ag 2.38"], "packings_relaxed_with_the_potential": 55, "DFT's_other_packings_above_it_eV_per_molecule": [0.02, 0.07]}, {"molecules_per_nm²": 3.97, "area_per_molecule_Å²": 25.2, "molecules_in_the_cell": 2, "k_points": "4×9", "energy_of_the_equation_per_molecule_eV": {"rev-vdW-DF2": -0.97, "r²SCAN+rVV10": -1.17, "optB88-vdW": -1.37, "BEEF-vdW": -0.37}, "energy_per_area_in_rev-vdW-DF2_eV_per_nm²": -3.9, "change_of_work_function_eV": {"rev-vdW-DF2": -1.36, "r²SCAN+rVV10": -1.35, "optB88-vdW": -1.33, "BEEF-vdW": -1.19}, "work_function_of_the_clean_slab_eV": {"rev-vdW-DF2": 4.8, "r²SCAN+rVV10": 4.55, "optB88-vdW": 4.81, "BEEF-vdW": 4.67}, "tilt_of_each_tail_degrees": [47, 47], "thickness_Å": 12.8, "gauche_bonds_within_the_cell's_tails": 0, "each_molecule's_bonds_to_the_face_Å": ["C–Ag 2.17, C–Ag 2.32, C–Ag 2.36", "C–Ag 2.20, C–Ag 2.36, C–Ag 2.43"], "packings_relaxed_with_the_potential": 80, "DFT's_other_packings_above_it_eV_per_molecule": [0.01, 0.08]}], "between_the_densities": {"molecules_per_nm²_with_the_lowest_energy_per_molecule": {"rev-vdW-DF2": 4.63, "r²SCAN+rVV10": 4.63, "optB88-vdW": 4.63, "BEEF-vdW": 5.56}, "one_density_is_within_0.05_eV_of_the_lowest_in_every_method": true, "energy_of_each_added_molecule_eV": {"from 3.97 to 4.63 per nm²": {"rev-vdW-DF2": -1.3, "r²SCAN+rVV10": -1.4, "optB88-vdW": -1.8, "BEEF-vdW": -0.6}, "from 4.63 to 5.56 per nm²": {"rev-vdW-DF2": -0.9, "r²SCAN+rVV10": -1.0, "optB88-vdW": -1.3, "BEEF-vdW": -0.5}}, "note": "An added molecule's energy is a small difference between two layers, which magnifies their errors several times."}, "structure_of_one_layer": {"molecules_per_nm²": 4.63, "cell_Å": [[-4.324, 2.496, 0.0], [0.0, -4.993, 0.0], [0.0, 0.0, 42.0]], "atoms_Å": ["Ag -1.44 -0.83 1.00 held", "Ag 0.00 -1.66 3.35 held", "Ag -2.91 -0.01 5.75", "Ag -1.43 -0.85 8.10", "Ag -2.88 1.66 1.00 held", "Ag -1.44 0.83 3.35 held", "Ag 0.01 -0.00 5.72", "Ag -2.90 1.69 8.07", "Ag 0.00 -3.33 1.00 held", "Ag -2.88 -1.66 3.35 held", "Ag -1.44 -2.47 5.74", "Ag 0.03 -3.31 8.13", "C -1.33 -4.10 9.66", "C -2.05 -4.24 10.66", "C -2.91 -4.36 11.83", "C -3.25 -3.00 12.46", "C -4.04 -3.15 13.76", "C -4.37 -1.82 14.43", "C -5.13 -1.97 15.75", "C -5.47 -0.65 16.42", "C -6.20 -0.81 17.75", "C -6.55 0.52 18.43", "C -7.26 0.34 19.77", "C -7.60 1.66 20.46", "C -8.29 1.48 21.81", "C -8.61 2.81 22.50", "H -3.85 -4.88 11.53", "H -2.43 -5.01 12.58", "H -2.31 -2.45 12.65", "H -3.82 -2.40 11.73", "H -4.97 -3.71 13.57", "H -3.46 -3.78 14.47", "H -3.44 -1.25 14.61", "H -4.97 -1.20 13.73", "H -6.06 -2.55 15.58", "H -4.52 -2.59 16.44", "H -4.54 -0.07 16.58", "H -6.09 -0.04 15.73", "H -5.58 -1.42 18.44", "H -7.13 -1.39 17.59", "H -7.17 1.13 17.75", "H -5.62 1.10 18.58", "H -6.63 -0.27 20.44", "H -8.19 -0.24 19.61", "H -6.67 2.25 20.60", "H -8.24 2.28 19.79", "H -7.66 0.86 22.46", "H -9.23 0.91 21.66", "H -7.69 3.38 22.70", "H -9.25 3.44 21.87", "H -9.13 2.65 23.46"]}, "run_times": ["rev-vdW-DF2 relaxation of a molecule in VASP, with the learned potential PET-MAD-S choosing the steps (40 atoms): 304 s on 32 vCPUs (Intel Xeon).", "single points of a molecule in VASP, in rev-vdW-DF2, optB88-vdW, BEEF-vdW (40 atoms): 408 s on 32 vCPUs (AMD EPYC).", "single points of a molecule in VASP, in r²SCAN+rVV10 (40 atoms): 608 s on 32 vCPUs (AMD EPYC).", "rev-vdW-DF2 relaxation of a molecule in VASP, with the learned potential PET-MAD-S choosing the steps (2 atoms): 160 s on 8 vCPUs (AMD EPYC).", "single points of a molecule in VASP, in rev-vdW-DF2, optB88-vdW, BEEF-vdW (2 atoms): 206 s on 8 vCPUs (AMD EPYC).", "single points of a molecule in VASP, in r²SCAN+rVV10 (2 atoms): 183 s on 8 vCPUs (AMD EPYC).", "search over packings with the learned potential PET-MAD-S and D3, 2 runs (98 to 106 atoms): 559 to 565 s each on 32 vCPUs (AMD EPYC).", "rev-vdW-DF2 relaxation in VASP, with the learned potential PET-MAD-S choosing the steps, 9 runs (51 to 106 atoms): 924 to 2,160 s each on 32 vCPUs (AMD EPYC, Intel Xeon).", "rev-vdW-DF2 relaxation in VASP, with the learned potential PET-MAD-S choosing the steps, 6 runs (12 to 28 atoms): 333 to 921 s each on 16 vCPUs (AMD EPYC, Intel Xeon).", "single points in VASP, in rev-vdW-DF2, optB88-vdW, BEEF-vdW, 3 runs (51 to 106 atoms): 1,020 to 2,272 s each on 32 vCPUs (AMD EPYC).", "single points in VASP, in r²SCAN+rVV10, 6 runs (12 to 106 atoms): 1,378 to 7,376 s each on 32 vCPUs (AMD EPYC, Intel Xeon).", "single points in VASP, in rev-vdW-DF2, with spin, 3 runs (51 to 106 atoms): 539 to 1,075 s each on 32 vCPUs (AMD EPYC).", "single points in VASP, in rev-vdW-DF2, optB88-vdW, BEEF-vdW, 3 runs (12 to 28 atoms): 2,053 to 2,822 s each on 16 vCPUs (AMD EPYC).", "search over packings with the learned potential PET-MAD-S and D3 (51 atoms): 193 s on 16 vCPUs (AMD EPYC)."]}